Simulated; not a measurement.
{"subject": "a clean grain boundary", "material": "Ge (diamond)", "boundary": "Σ15 (5-12)[11-2] symmetric tilt boundary", "method": "Plane-wave PAW DFT in our DFT code, at 0 K, without vibrations or spin–orbit coupling. The cell is a periodic bicrystal of 112 atoms, with two equivalent boundaries about 15 Å apart. r²SCAN relaxed its atoms (to 0.01 eV/Å, from a shaken start in place of the program's test for saddles) and its third vector, with the other two held at r²SCAN's bulk lattice. The boundary's energy is the bicrystal's excess over the perfect crystal, on the same k-points in the plane. The work of separation is the energy to part one boundary into two faces in the same repeat, so it has no plastic work and no larger reconstruction. The faces are as the cut leaves them, and may keep part of the boundary. r²SCAN relaxed the faces on a coarser mesh, and their energy is on the bicrystal's. The values in HSE06 and PBEsol are single points on r²SCAN's structures, scaled evenly to each method's own bulk volume. The bicrystal's mesh has 6 k-points (4 in HSE06), a Gaussian smearing of 0.01 eV is extrapolated to none, and the smooth cutoff's middle is 450 eV in r²SCAN, 300 eV in HSE06 and 450 eV in PBEsol. The search for lower electronic states was on for these energies.", "search": "Potentials only proposed the structures. 6,070 trials, many with annealing, varied the grains' slide and the boundary's number of atoms, in repeats of up to 2 coincidence cells. Most ran on Tersoff's and Kumagai's potentials for silicon, scaled to this lattice, and the learned potential PET-MAD ranked the best. The first two searches, which were independent, ended on the same energy. r²SCAN relaxed 4 candidates, and this is the lowest that ended soundly, or the simplest within 0.003 J/m² plus 0.7% of it. The cut is the weakest that the potential found among 96 flat and wavy ones, with the two weakest compared in r²SCAN.", "lab_check": "Our energies of semiconductors' boundaries have no lab check, as we found no usable measurement in Si or Ge.", "our_tests": "These are of samples from all our crystals. Of 62 boundaries searched again, about three times as long and from other seeds, 4 fell by 3 to 5% in energy and no other by over 1%. In 30, grains 1.7 times as thick changed the energy by 1.3% on average (at most 6.5%), and the excess volume by 0.03 Å (10% of its mean). Relaxing 13 again, with no symmetry and the program's own tolerances and test for saddles, left 12 within 0.5%, while one grain of the other transformed. On six, VASP's r²SCAN was within 3% of our DFT code's in the work of separation, and in the energy within 4%, or 0.003 J/m² for a twin of 0.02.", "doubts": ["Its work of separation is an upper bound, as a larger repeat or a further search may find a weaker cut.", "Some of these results are doubtful; see the notes after them."], "geometry": {"relation": "The upper grain is the lower one turned by 180° about the boundary's normal.", "disorientation_deg": 48.2, "lower_grain's_directions": {"x": "[11-2]", "y": "[021]"}, "r²SCAN_lattice_constants_A": [5.677, 5.677, 5.677], "in_series": ["symmetric tilt about [11-2], at 78.5° (the tilt angle, which is 0° on (1-10))"]}, "boundary_energy_J_m2": {"r²SCAN": 0.682, "HSE06": 0.679, "PBEsol": 0.585}, "work_of_separation_J_m2": {"r²SCAN": 1.6, "HSE06": 1.56, "PBEsol": 1.49}, "agreement": "The methods agree on the sign of the boundary's energy, and span 14% of r²SCAN's value. The methods agree on the sign of the work of separation, and span 7% of r²SCAN's value.", "r²SCAN_plain_faces": {"about": "r²SCAN relaxed the perfect crystal's slab, 14 Å thick or more and in its smallest repeat, at the flat cut on this plane that the potential found weakest. Where the grains' planes differ, it's the mean of their two slabs. The work to those faces is the work of that cleaving less the boundary's energy.", "work_of_cleaving_the_perfect_crystal_J_m2": 2.32, "work_of_separation_to_those_faces_J_m2": 1.64}, "r²SCAN_form": {"about": "A bond joins atoms within 3.07 Å. An atom is disturbed if its nearest shells, of twelve or more atoms, lie, as a root mean square, over a tenth of the shortest bond from their places in either grain. A hole's radius is the distance from its middle to the nearest nucleus. Counts are for one boundary.", "excess_volume_A3_per_A2": 0.24, "repeat_in_coincidence_cells": 1, "repeat's_area_A2": 88.3, "the_boundary's_plane_is": "no mirror or glide plane", "disturbed_atoms_per_nm2": 37.4, "net_bonds_missing_per_nm2": 0.0, "bonds_cut_in_separation_per_nm2": 9.1, "shortest_distances_A": {"bicrystal": {"Ge–Ge": 2.37}, "bulk": {"Ge–Ge": 2.46}}, "roomiest_hole's_radius_A": {"bicrystal": 2.91, "bulk": 2.46}}, "r²SCAN_sites": {"about": "The 12 most disturbed of the boundary's unlike sites, and then the bulk's.", "columns": ["element", "height_over_the_boundary_A", "in_each_repeat", "bonds", "shortest_bond_A", "mean_bond_A", "voronoi_volume_A3", "bader_charge_e"], "rows": [["Ge", -1.29, 1, 4, 2.44, 2.47, 24.8, 0.0], ["Ge", 0.94, 1, 4, 2.53, 2.54, 26.0, 0.02], ["Ge", 0.59, 1, 4, 2.37, 2.45, 22.6, -0.01], ["Ge", 0.89, 1, 4, 2.45, 2.48, 24.6, -0.01], ["Ge", -1.23, 1, 4, 2.4, 2.45, 23.9, -0.04], ["Ge", -0.14, 1, 4, 2.45, 2.49, 23.7, -0.01], ["Ge", -1.52, 1, 4, 2.45, 2.51, 26.3, -0.01], ["Ge", -1.47, 1, 4, 2.4, 2.43, 22.7, -0.04], ["Ge", -0.46, 1, 4, 2.45, 2.48, 24.1, 0.01], ["Ge", 0.93, 1, 4, 2.42, 2.44, 23.5, -0.04], ["Ge", 1.05, 1, 4, 2.46, 2.5, 25.3, -0.01], ["Ge", -1.27, 1, 4, 2.47, 2.52, 26.2, 0.03], ["Ge", "bulk", null, 4, 2.46, 2.46, 22.9, 0.0]]}, "band_edges_eV": {"about": "The bicrystal's levels are of its sampled k-points alone, which can miss their extremes by tenths of an eV, and a level within about 0.05 eV of an edge can't be told from it. The grains' edges are the perfect crystal's, aligned by the potentials at the atoms in their middles, and where the grains differ, the edge nearer to midgap is taken, and their offset alone narrows the cell's gap. A level beyond its edge, or a gap wider than the crystal's, comes from that sampling or the thin grains, and means only that no level was found in the gap there.", "r²SCAN": {"gap": 0.62, "the_perfect_crystal's_gap": 0.35, "highest_filled_level_over_the_valence_edge": -0.16, "lowest_empty_level_over_the_conduction_edge": 0.11}, "HSE06": {"gap": 0.93, "the_perfect_crystal's_gap": 0.71, "highest_filled_level_over_the_valence_edge": -0.15, "lowest_empty_level_over_the_conduction_edge": 0.07}}, "r²SCAN_other_forms": [{"repeat_in_coincidence_cells": 1, "boundary_energy_J_m2": 0.717, "excess_volume_A3_per_A2": 0.21}, {"repeat_in_coincidence_cells": 1, "boundary_energy_J_m2": 0.726, "excess_volume_A3_per_A2": 0.06}], "r²SCAN_structure": {"about": "The relaxed bicrystal, in Cartesian Å. One boundary lies at z = 14.75, and the other at about 0.", "cell": [[6.952, 0.0, 0.0], [0.0, 12.693, 0.0], [0.0, 0.0, 29.504]], "atoms": ["Ge 3.73 0.21 0.59", "Ge 2.19 5.20 0.89", "Ge 5.86 1.39 0.93", "Ge 1.58 7.69 0.94", "Ge 4.66 5.33 1.05", "Ge 3.59 9.04 1.67", "Ge 0.18 12.14 1.67", "Ge 5.77 3.43 2.22", "Ge 2.37 0.01 2.52", "Ge 4.87 7.19 2.64", "Ge 1.15 4.00 2.76", "Ge 0.24 7.75 3.09", "Ge 3.52 10.77 3.43", "Ge 5.87 11.48 3.70", "Ge 2.36 2.10 3.80", "Ge 4.68 2.74 4.30", "Ge 1.26 5.88 4.32", "Ge 3.61 6.50 4.71", "Ge 0.15 9.60 4.73", "Ge 5.86 0.78 5.20", "Ge 2.40 10.22 5.48", "Ge 1.19 1.44 5.86", "Ge 4.72 4.63 5.87", "Ge 0.09 5.25 6.39", "Ge 3.58 8.29 6.41", "Ge 5.92 8.93 6.80", "Ge 2.40 12.23 6.88", "Ge 4.74 0.18 7.30", "Ge 1.23 3.35 7.44", "Ge 3.55 3.97 7.94", "Ge 0.08 7.08 8.01", "Ge 5.92 10.93 8.21", "Ge 2.41 7.67 8.49", "Ge 4.78 2.07 8.89", "Ge 1.23 11.58 8.92", "Ge 0.10 2.77 9.55", "Ge 3.51 5.78 9.63", "Ge 2.38 9.65 9.94", "Ge 5.83 6.39 10.10", "Ge 4.74 10.30 10.22", "Ge 1.29 0.84 10.44", "Ge 3.62 1.41 10.94", "Ge 0.09 4.58 11.32", "Ge 5.77 8.44 11.41", "Ge 4.86 12.16 11.77", "Ge 2.45 5.18 11.81", "Ge 1.09 8.92 11.94", "Ge 0.14 0.17 12.45", "Ge 3.66 3.16 12.67", "Ge 2.36 7.26 13.23", "Ge 1.28 10.90 13.28", "Ge 4.46 8.55 13.46", "Ge 5.90 3.84 13.48", "Ge 3.73 10.98 13.52", "Ge 0.15 1.83 14.29", "Ge 2.56 2.15 14.61", "Ge 3.22 12.48 15.35", "Ge 4.76 7.49 15.65", "Ge 1.09 11.30 15.68", "Ge 5.37 5.01 15.69", "Ge 2.30 7.37 15.80", "Ge 3.37 3.65 16.42", "Ge 6.77 0.55 16.43", "Ge 1.18 9.26 16.98", "Ge 4.59 12.69 17.27", "Ge 2.08 5.50 17.39", "Ge 5.81 8.69 17.51", "Ge 6.71 4.94 17.84", "Ge 3.43 1.92 18.18", "Ge 1.08 1.22 18.46", "Ge 4.60 10.59 18.55", "Ge 2.28 9.95 19.05", "Ge 5.69 6.82 19.07", "Ge 3.34 6.19 19.47", "Ge 6.80 3.09 19.48", "Ge 1.09 11.92 19.96", "Ge 4.55 2.48 20.23", "Ge 5.76 11.25 20.61", "Ge 2.23 8.06 20.62", "Ge 6.86 7.44 21.14", "Ge 3.37 4.41 21.16", "Ge 1.03 3.76 21.55", "Ge 4.55 0.46 21.63", "Ge 2.22 12.51 22.05", "Ge 5.72 9.34 22.19", "Ge 3.40 8.72 22.69", "Ge 6.88 5.62 22.76", "Ge 1.03 1.76 22.96", "Ge 4.54 5.02 23.24", "Ge 2.18 10.62 23.65", "Ge 5.72 1.11 23.68", "Ge 6.86 9.92 24.30", "Ge 3.44 6.92 24.38", "Ge 4.57 3.05 24.69", "Ge 1.12 6.30 24.85", "Ge 2.21 2.40 24.97", "Ge 5.66 11.86 25.19", "Ge 3.33 11.29 25.69", "Ge 6.86 8.11 26.07", "Ge 1.18 4.26 26.16", "Ge 2.10 0.53 26.52", "Ge 4.51 7.51 26.56", "Ge 5.86 3.77 26.69", "Ge 6.81 12.53 27.20", "Ge 3.30 9.53 27.42", "Ge 4.59 5.43 27.98", "Ge 5.67 1.79 28.03", "Ge 2.49 4.14 28.22", "Ge 1.05 8.85 28.23", "Ge 3.22 1.71 28.28", "Ge 6.80 10.86 29.04", "Ge 4.39 10.54 29.36"]}, "notes_on_the_results": {"doubts": ["The grains are distorted even in their middles (an atom's neighbours lie up to 0.19 Å from their places), so the two boundaries interact. ", "Its other forms may differ from it only in their grains' thickness."]}, "run_times": ["search for the boundary's low forms, on Tersoff's potential for silicon (in LAMMPS) and the learned potential PET-MAD, 3 runs: 1,254 to 1,648 s each on 16 vCPUs (AMD EPYC, Intel Xeon).", "search for the boundary's low forms, on Kumagai's potential for silicon (in LAMMPS) and the learned potential PET-MAD, 3 runs: 1,245 to 1,798 s each on 16 vCPUs (AMD EPYC, Intel Xeon).", "r²SCAN relaxation of the bulk, in our DFT code (2 atoms): 6 s on 16 vCPUs (AMD EPYC).", "r²SCAN relaxation of one form of the boundary, with single points of it and of the perfect crystal, in our DFT code, 3 runs (112 to 116 atoms): 249 to 297 s each on 16 vCPUs (AMD EPYC, Intel Xeon).", "r²SCAN relaxation of one form of the boundary, with single points of it and of the perfect crystal, in our DFT code (234 atoms): 28 s on one H100.", "r²SCAN single points of the bicrystal and the perfect crystal, in our DFT code, 3 runs (112 to 116 atoms): 16 to 19 s each on one H100.", "search for the weakest cut, on the learned potential PET-MAD (112 atoms): 142 s on 16 vCPUs (AMD EPYC).", "r²SCAN relaxation and single point of the cleaved cell, in our DFT code, 3 runs (56 to 112 atoms): 13 to 36 s each on one H100.", "HSE06 relaxation of the bulk, in our DFT code (2 atoms): 26 s on 16 vCPUs (AMD EPYC).", "HSE06 single points of the bicrystal and the perfect crystal, in our DFT code (112 atoms): 46 s on one H100.", "HSE06 single point of the cleaved cell, in our DFT code (112 atoms): 47 s on one H100.", "PBEsol relaxation of the bulk, in our DFT code (2 atoms): 5 s on 16 vCPUs (AMD EPYC).", "PBEsol single points of the bicrystal and the perfect crystal, in our DFT code (112 atoms): 15 s on one H100.", "PBEsol single point of the cleaved cell, in our DFT code (112 atoms): 25 s on one H100.", "search for the perfect crystal's weakest flat cut, on the learned potential PET-MAD (56 atoms): 37 s on 8 vCPUs (AMD EPYC)."]}